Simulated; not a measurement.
{"property": "local vibrational modes of a defect", "host": "polar orthorhombic HfO₂", "formula": "HfO2", "defect": "N on a site of O paired with Sr on a site of Hf", "symbol": "N_O–Sr_Hf", "charge": "0", "space_group_of_the_host": "Pca2_1", "series": ["Local modes of N on a site of O paired with another defect, in polar orthorhombic HfO₂", "Local modes of N_O–Sr_Hf in polar orthorhombic HfO₂, by charge", "Local modes of N_O–Sr_Hf(0) across hosts"], "method": "Every value is calculated by DFT, and not measured, in the plane-wave PAW program VASP 6.6.1, and is in the meta-GGA r²SCAN unless it's under another method's name. The cell has 96 sites, on the lattice of r²SCAN in our DFT code, with one mean-value k-point, a cutoff of 500 eV and the PAW files Hf_sv_GW, N_GW_new, O_GW_new and Sr_sv_GW. Each run began with a rough one in PBEsol. The form and spin that it starts from were the lowest at this charge in HSE06, in a search of many sites, shapes and spins in our DFT code, on an earlier build, in which this charge is stable for some Fermi levels. That leaves out states whose carrier spreads into the host's bands. Such a search misses a lower form in about 4% of cases. r²SCAN relaxed that start, and moved the light atom (N#1) by ±0.02 Å along three axes. The other force constants began as the perfect supercell's in r²SCAN, with guessed springs for new bonds. Those that a local mode needs were then calculated, by further moves along it, until at least 95% of it lay along calculated moves. That analysis is by our own code. To compare methods, the screened hybrid HSE06 and the GGAs PBEsol and RPBE were each set to relax the defect in that cell, and to move it there along the highest of those modes, up to three (only the highest of a degenerate set), allowing for a small change in their shape. All keep that one lattice. Each method's own would change its values. There is no dispersion term, spin–orbit coupling, temperature or zero-point expansion of the lattice.", "lab_check": "For modes of heavier atoms, r²SCAN passed a check against 45 measured lines in semiconductors, with none in an oxide. It found no mode for one. Its harmonic values of the rest were 2.0% off on average and 9% at worst, and its changes between defects in one host were 8% off, with the right sign in 269 of the 270 that were over 3%. HSE06 was about 2% off, and PBEsol and RPBE 3 to 4% too low. Over both H and heavier atoms, 45 isotope shifts were 4.6% off. Most of the measured lines were read in abstracts, reviews and tables, and no mode in a gap of the host's bands was among them.", "known_error": "In 95 defects in oxides, nitrides and other crystals with wide gaps, a cell of about twice this size changed local modes by 0.5% on average and 2.6% at most, but for one that relaxed otherwise. A 2×2×2 k-mesh changed those of about 120 defects by 0.2% on average and 3% at most. Harder PAW files at 950 eV changed 115 defects' modes by 0.5% on average and 7% at most. Moving every atom changed three defects' by at most 0.2%. A mode near a band's edge can count as local in one cell and not in another, and one can be missed if it's weakly localised, above all in a gap, or if it lies mostly on a displaced neighbour. Under 1,000 cm⁻¹ HSE06's values, which come from its forces, are now and then rough. ", "definitions": "A local mode here lies outside the perfect crystal's phonon bands (over 1% above their top, or in a gap and 2.5% clear of them), and has at least 30% of its kinetic energy on the light atoms and their neighbours. The defect's other atoms may have modes of their own, which are given apart, and only where they were calculated and lie over 2% above the bands. The point group is that of the atoms within about 3 Å of the defect, to 0.05 Å. Modes that it makes degenerate are given as one, at their mean, since the cell's shape and its k-points can split them, and can lower the point group too. Wavenumbers are harmonic unless they're called anharmonic, and are for each element's commonest isotope. Whether a mode shows in infrared absorption or Raman scattering isn't calculated. A light atom's force constants and own wavenumbers are with every other atom held, along its three principal axes, and aren't lines of a spectrum. Its quartiles are those of the wavenumbers among which its kinetic energy along that axis is shared once all atoms move. Inside the host's bands these are rough, since they rest mostly on the perfect crystal's force constants, and are no sharp lines. A small v is a vacancy.", "structure_in_r²SCAN": {"shape": "One N lies 0.98 Å from a 3-fold site of O, with 1 O at 1.40 Å, 3 Hf at 2.17 to 2.95 Å and 1 Sr at 2.70 Å. One Sr lies 0.32 Å from a 7-fold site of Hf, with 7 O at 2.34 to 2.91 Å and 1 N at 2.70 Å. Those two atoms are 2.70 Å apart. Of the host's other atoms, these have drawn together: Hf–O from 3.25 to 2.30 Å.", "point_group": "C1", "atoms_Å": {"N#1": "0.000 0.000 0.000", "O#2": "-0.170 1.330 -0.398", "Hf#3": "-1.762 -0.086 1.256", "Hf#4": "1.066 0.177 -1.877", "Sr#5": "1.119 -2.301 0.851", "Hf#6": "1.315 2.469 0.928"}, "largest_force_left_eV/Å": 0.004}, "electrons_in_r²SCAN": {"net_spin_μB": 1, "moments_in_the_atoms'_spheres_μB": {"N#1": 0.57, "O#2": 0.11}, "least_gap_within_one_spin_at_the_k_point_eV": 2.0, "energies_of_other_net_spins_above_it_unrelaxed_eV": {"3 μB": 4.81}}, "top_of_the_host's_phonon_bands_in_r²SCAN": "786 cm⁻¹, from the force constants of a perfect cell of 144 sites. Those lack the long-range field of the longest longitudinal optical waves, which may lie higher, or in a gap. Without that field a gap among the optical bands can also close, and a mode in it then isn't listed.", "local_modes": [{"r²SCAN_wavenumber_cm⁻¹": 1002, "degeneracy": 1, "lies": "27% above the host's phonon bands", "motion": "It mainly stretches O#2–N#1.", "shares_of_its_kinetic_energy": {"N#1": 0.54, "O#2": 0.46}, "moves_for_a_longest_of_1": {"N#1": "0.02 -0.92 0.39", "O#2": "-0.14 0.81 -0.25"}, "changes_of_bonds_with_those_moves": {"N#1–O#2": 1.85, "N#1–Hf#3": -0.25, "N#1–Hf#4": 0.41, "N#1–Sr#5": -0.93, "N#1–Hf#6": 0.64}, "isotopes_in_r²SCAN": [{"change": "¹⁵N in place of ¹⁴N at N#1", "wavenumber_cm⁻¹": 984, "shift_cm⁻¹": -17.9}, {"change": "¹⁸O in place of ¹⁶O at O#2", "wavenumber_cm⁻¹": 976, "shift_cm⁻¹": -25.5}], "by_method_cm⁻¹": {"r²SCAN": 1002, "HSE06": 1081, "PBEsol": 1006, "RPBE": 980, "r²SCAN on a shifted 2×2×2 k-mesh": 1004}, "methods'_range_as_%_of_their_mean": 9.9}], "light_atoms_in_r²SCAN": [{"atom": "N#1", "neighbours_Å": {"O#2": 1.398, "Hf#3": 2.165, "Hf#4": 2.166, "Sr#5": 2.696, "Hf#6": 2.947}, "principal_axes": [{"axis": "-0.19 -0.82 0.53", "force_constant_eV/Å²": 30.6, "own_wavenumber_cm⁻¹": 771, "quartiles_cm⁻¹": [250, 740, 1000]}, {"axis": "-0.66 0.51 0.55", "force_constant_eV/Å²": 19.6, "own_wavenumber_cm⁻¹": 617, "quartiles_cm⁻¹": [560, 640, 700]}, {"axis": "0.72 0.25 0.64", "force_constant_eV/Å²": 6.29, "own_wavenumber_cm⁻¹": 349, "quartiles_cm⁻¹": [280, 340, 400]}]}], "bonds_by_method_Å": {"N#1–O#2": {"r²SCAN": 1.398, "HSE06": 1.375, "PBEsol": 1.391, "RPBE": 1.406, "r²SCAN on a shifted 2×2×2 k-mesh": 1.398}}, "host_crystal": {"primitive_cell_Å": ["0.0000 5.0301 0.0000", "0.0000 0.0000 5.0588", "5.2461 0.0000 0.0000"], "supercell_matrices": {"96 sites": [[0, 0, 2], [1, 2, 0], [-2, 0, 1]]}}, "run_times": ["r²SCAN relaxation, force constants and local modes, in VASP, in the small cell (96 atoms): 6,837 s on 32 vCPUs (AMD EPYC).", "HSE06 relaxation and displacements, in VASP, in the small cell (96 atoms): 11,440 s on 32 vCPUs (AMD EPYC).", "PBEsol relaxation and displacements, in VASP, in the small cell (96 atoms): 1,340 s on 32 vCPUs (AMD EPYC).", "RPBE relaxation and displacements, in VASP, in the small cell (96 atoms): 1,638 s on 32 vCPUs (Intel Xeon).", "r²SCAN relaxation and displacements, in VASP, in the small cell, on a 2×2×2 k-mesh (96 atoms): 3,432 s on 32 vCPUs (AMD EPYC).", "r²SCAN single point at another spin, in VASP, in the small cell (96 atoms): 329 s on 32 vCPUs (Intel Xeon)."]}